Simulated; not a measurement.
{"material": "Fd-3m PrMg₂(111) on C2/m MgV₂O₆(201)", "family": "metals on semiconductors and insulators", "design": {"substrate": "MgV2O6", "film": "PrMg2", "fit": 1}, "method": "One abrupt interface between two stoichiometric slabs in vacuum, at 0 K, with the film strained to the substrate. Indices are on the axes of each space group's standard setting. Each crystal was relaxed beforehand in r²SCAN+rVV10 in VASP. The learned potential PET-MAD ranked its faces and endings, and with D3 chose the arrangement, and but for magnetic metals and some other magnets set the film's thinning and inner displacements and each slab's far face, which DFT holds as they are. r²SCAN+rVV10 in our DFT code (PAW, 480 eV, dipole correction) relaxed up to 6 Å on each side of the interface, and the same atoms of each slab alone, for up to three pairs of endings. The values are those of the pair with the highest work of separation less the cost of its two cuts, which is the potential's less what the bare slabs gain in DFT. Band edges are those of the unstrained bulk crystals in HSE06, plus any spin–orbit shift from r²SCAN in VASP, lined up by the atoms' potentials in each slab's middle, and followed to the interface along any field there.", "check_against_measurements": {"summary": "The barriers were compared with published measurements on 249 pairs, whatever face was measured and with a pair's two barriers related by its measured gap, and were 0.45 eV off for electrons and 0.53 for holes (root mean square), with the largest misses on wide gaps. Their differences between two substrates under one metal beat predicting none, though for electrons only narrowly without the gaps of over 5 eV, but those between two metals on one substrate didn't: they were 0.44 eV off against 0.38, though 70% of those measured at 0.2 eV or more had the right sign. The works were compared with those of 62 pairs, mostly from liquid drops on ceramics or glass and then raised by 28% (the median by which the solid metals' calculated surface energies exceed their liquids' measured surface tensions), and were 0.76 J/m² too high on average, most of all on nitrides, SiC and diamond, and their differences were worse than predicting none (1.04 against 0.54 J/m²). The dipole is unchecked. Where two metals' barriers were calculated to differ by 0.65 eV or more, the measured difference was typically a third of that, so a ranking of metals is the calculation's, and may not hold in real contacts. The 25 electron barriers that were calculated at 0.6 eV or less, with 1.5 eV or more for holes, were 0.5 eV too low on average. About a fifth of the library was added after this comparison: most of its magnets, ordered alloys and semimetals, every crystal of over 24 atoms, and those with Pr, Nd or a noble gas. Eleven electron barriers with those metals, seven of them Cr's, were then 0.77 eV off, or 0.43 without Cr on BN, which was 2.2 eV too low. Three more were stopped unfinished.", "properties": {"electron barrier": {"bar": "missed, with an error in a change of substrate of 0.63 eV, against a bar of 0.40 and 1.31 for predicting no change", "least_change_taken_as_resolved": "0.65 eV"}, "hole barrier": {"bar": "missed, with an error in a change of substrate of 0.80 eV, against a bar of 0.40 and 1.71 for predicting no change", "least_change_taken_as_resolved": "0.8 eV"}}, "failed": {"a barrier's change between two metals on one substrate": "an error of 0.44 eV, against a bar of 0.40 and 0.38 for predicting no change", "work of separation": "an error in a change of 1.04 J/m², against a bar of 0.45 and 0.54 for predicting no change"}}, "known_limit": "Against measurements of liquid metals on crystals with a gap, this method's works of separation did worse than predicting no change. They are those of ideal, clean faces, and can be many times the measured ones, above all on diamond, SiC and nitrides. Our DFT code often warns that a k-mesh, which is shifted off Γ, lacks the crystal's symmetry. For 107 bulk crystals with that warning, the HSE06 gaps were within 0.1 eV of VASP's. Its effect on the slabs is untested.", "warnings": ["The 4f electrons of Pr are held in the core, as for a trivalent atom, by pslibrary's PAW files with an added f projector that was set by agreement with VASP.", "Nothing tests how far the two crystals would react in time, or whether this interface could be grown. Other faces, endings or oxygen contents can give very different values."], "caution": "Some of these results are doubtful; see the notes after them.", "substrate": {"formula": "MgV2O6", "space_group": "C2/m", "lattice_lengths_A": [9.242, 3.469, 6.634], "face": "(201)", "cells_in_the_ending": 1, "outer_planes_before_relaxing": "O, O at 1.0 Å, MgV₂O at 1.7 Å, O at 1.9 Å", "on_the_relaxed_bare_face": "each element's outermost atom lies at a depth of 0.0 Å for O, 1.5 Å for V and 2.2 Å for Mg", "hse06_gap_eV": 3.98, "r2scan_rvv10_gap_without_spin_orbit_coupling_eV": 2.85, "spin_orbit_coupling_included": false, "bare_ionisation_energy_eV": 9.56, "bare_electron_affinity_eV": 5.58}, "film": {"formula": "PrMg2", "space_group": "Fd-3m", "lattice_lengths_A": [8.689, 8.689, 8.689], "face": "(111)", "cells_in_the_ending": 1, "outer_planes_before_relaxing": "Pr, Mg at 0.6 Å, Pr at 1.3 Å", "on_the_relaxed_bare_face": "each element's outermost atom lies at a depth of 0.0 Å for Pr and 0.3 Å for Mg", "note": "The lattice lengths are the unstrained crystal's, and the bare levels the strained film's.", "bare_work_function_eV": 3.24}, "fit": "3 cells of PrMg₂(111) on 3 of MgV₂O₆(201), with [11-2] along [010], in 98.7 Å² and 243 atoms; the film is strained by +2.9% and −2.2% in the plane and −0.2% along its normal", "values": {"electron_barrier_eV": 0.41, "hole_barrier_eV": 3.57, "work_of_separation_J_per_m2": 3.5, "shortest_distance_across_A": 1.96, "interface_dipole_eV": -2.74}, "standard_errors": {"electron_barrier_eV": 0.2, "hole_barrier_eV": 0.2, "interface_dipole_eV": 0.2}, "definitions": {"electron_barrier_eV": "The substrate's conduction edge less the Fermi level.", "hole_barrier_eV": "The Fermi level less the substrate's valence edge.", "work_of_separation_J_per_m2": "The energy to part the interface into two relaxed slabs, with the film still strained.", "shortest_distance_across_A": "The shortest distance between an atom of the substrate and one of the film.", "interface_dipole_eV": "How far joining raises the film's levels against the substrate's, from where a common vacuum level puts them.", "standard_errors": "Rough allowances for tied endings, a field in a slab, charge in r²SCAN's bands or a semimetal's gap on the k-mesh. They aren't statistical, and leave out the method's own error."}, "search": ["the learned potential PET-MAD, with D3's dispersion, relaxed 32 placings of 2 pairs of endings, and has a work of separation of 3.73 J/m² for this one", "MgV₂O₆ ends, before relaxing and in one cell of its face, in O, O at 1.0 Å, MgV₂O at 1.7 Å, O at 1.9 Å", "PrMg₂ ends, before relaxing and in one cell of its face, in Pr, Mg at 0.6 Å, Pr at 1.3 Å", "the potential has no spin, and was given La in place of Pr"], "other_endings": [], "bonding": "shortest distance across 1.96 Å (Mg–O, the film's atom first); contacts within 1.17 times their covalent radii and 0.7 Å of both atoms' shortest: Mg–O 9.1 per nm² at 1.96–2.20 Å, Pr–O 19.3 per nm² at 2.24–2.73 Å", "structure": {"cell_A": [[-10.406, 0.0, 0.0], [-5.203, -9.483, 0.0], [0.0, 0.0, 48.0]], "symbols": "O O O V Mg V O O O O O O V Mg V O O O O O O V Mg V O O O O O O V Mg V O O O O O O V Mg V O O O O O O V Mg V O O O O O O V Mg V O O O O O O V Mg V O O O O O O V Mg V O O O O O O V Mg V O O O O O O V Mg V O O O O O O V Mg V O O O O O O V Mg V O O O O O O V Mg V O O O O O O V Mg V O O O O O O V Mg V O O O O O O V Mg V O O O O O O V Mg V O O O O O O V Mg V O O O O O O V Mg V O O O O O O V Mg V O O O Mg Mg Mg Pr Mg Pr Mg Mg Mg Pr Mg Pr Mg Mg Mg Pr Mg Pr Mg Mg Mg Pr Mg Pr Mg Mg Mg Pr Mg Pr Mg Mg Mg Pr Mg Pr Mg Mg Mg Pr Mg Pr Mg Mg Mg Pr Mg Pr Mg Mg Mg Pr Mg Pr", "substrate_atoms": 189, "positions_from_the_learned_potential_A": [[-8.67, -4.19, 6.75], [-8.67, -8.97, 7.98], [-8.67, -1.51, 8.22], [-8.67, -3.77, 8.26], [-8.67, -7.23, 8.95], [-10.41, -1.02, 8.62], [-10.41, -3.13, 8.54], [-8.67, -5.27, 9.13], [-10.41, -7.59, 9.86], [-10.41, -0.79, 10.28], [-8.67, -3.1, 10.88], [-10.41, -5.17, 11.35], [-10.41, -7.28, 11.54], [-8.67, -1.21, 11.51], [-8.67, -4.59, 11.56], [-8.67, -6.79, 11.7], [-10.41, -8.8, 12.23], [-10.41, -1.67, 12.75], [-8.67, -4.34, 13.22], [-10.41, -6.68, 13.79], [-8.67, -8.73, 14.29], [-10.41, -1.37, 14.4], [-10.41, -4.78, 14.47], [-10.41, -8.18, 14.53], [-8.67, -0.83, 14.64], [-10.41, -2.88, 15.14], [-8.67, -5.22, 15.71], [-10.41, -7.89, 16.19], [-10.41, -0.74, 16.76], [-8.67, -2.79, 17.26], [-8.67, -4.92, 17.36], [-8.67, -8.32, 17.43], [-10.41, -2.25, 17.5], [-10.41, -4.38, 17.6], [-8.67, -6.42, 18.1], [-10.41, -8.76, 18.67], [-10.41, -1.95, 19.15], [-8.67, -4.29, 19.72], [-10.41, -6.34, 20.22], [-10.41, -8.47, 20.32], [-8.67, -2.39, 20.39], [-8.67, -5.79, 20.46], [-8.67, -7.92, 20.56], [-8.67, -0.49, 21.06], [-10.41, -2.83, 21.63], [-8.66, -5.44, 22.12], [-10.48, -7.75, 22.58], [-10.52, -0.53, 23.6], [-10.5, -2.45, 23.25], [-10.39, -5.85, 23.27], [-10.35, -9.32, 23.05], [-8.68, -2.1, 23.54], [-10.53, -4.03, 24.22], [-8.66, -6.51, 24.48], [-10.01, -8.97, 25.01], [-10.75, -1.79, 26.7], [-8.69, -3.55, 26.12], [-8.69, -7.64, 25.69], [-11.89, -9.42, 25.51], [-10.48, -3.38, 25.94], [-10.09, -6.61, 26.78], [-8.92, -9.09, 27.66], [-10.36, -3.69, 29.33], [-5.2, -4.19, 6.75], [-5.2, -8.97, 7.98], [-5.2, -1.51, 8.22], [-5.2, -3.77, 8.26], [-5.2, -7.23, 8.95], [-6.94, -1.02, 8.62], [-6.94, -3.13, 8.54], [-5.2, -5.27, 9.13], [-6.94, -7.59, 9.86], [-6.94, -0.79, 10.28], [-5.2, -3.1, 10.88], [-6.94, -5.17, 11.35], [-6.94, -7.28, 11.54], [-5.2, -1.21, 11.51], [-5.2, -4.59, 11.56], [-5.2, -6.79, 11.7], [-6.94, -8.8, 12.23], [-6.94, -1.67, 12.75], [-5.2, -4.34, 13.22], [-6.94, -6.68, 13.79], [-5.2, -8.73, 14.29], [-6.94, -1.37, 14.4], [-6.94, -4.78, 14.47], [-6.94, -8.18, 14.53], [-5.2, -0.83, 14.64], [-6.94, -2.88, 15.14], [-5.2, -5.22, 15.71], [-6.94, -7.89, 16.19], [-6.94, -0.74, 16.76], [-5.2, -2.79, 17.26], [-5.2, -4.92, 17.36], [-5.2, -8.32, 17.43], [-6.94, -2.25, 17.5], [-6.94, -4.38, 17.6], [-5.2, -6.42, 18.1], [-6.94, -8.76, 18.67], [-6.94, -1.95, 19.15], [-5.2, -4.29, 19.72], [-6.94, -6.34, 20.22], [-6.94, -8.47, 20.32], [-5.2, -2.39, 20.39], [-5.2, -5.79, 20.46], [-5.2, -7.92, 20.56], [-5.2, -0.49, 21.06], [-6.94, -2.83, 21.63], [-5.17, -5.5, 22.14], [-6.86, -7.71, 22.59], [-6.85, -0.5, 23.53], [-6.87, -2.44, 23.24], [-6.94, -5.79, 23.32], [-6.98, -9.26, 23.08], [-4.95, -2.1, 23.71], [-6.82, -3.92, 24.3], [-5.39, -6.69, 24.63], [-7.31, -8.97, 25.05], [-6.34, -1.75, 26.24], [-5.5, -4.63, 26.49], [-5.45, -6.52, 26.27], [-3.42, -0.97, 25.0], [-6.88, -3.39, 26.12], [-7.34, -6.6, 26.9], [-5.49, -8.29, 27.15], [-6.95, -3.44, 28.21], [-12.14, -4.19, 6.75], [-12.14, -8.97, 7.98], [-1.73, -1.51, 8.22], [-12.14, -3.77, 8.26], [-12.14, -7.23, 8.95], [-3.47, -1.02, 8.62], [-3.47, -3.13, 8.54], [-12.14, -5.27, 9.13], [-13.87, -7.59, 9.86], [-3.47, -0.79, 10.28], [-1.74, -3.1, 10.88], [-3.47, -5.17, 11.35], [-13.88, -7.28, 11.54], [-1.73, -1.21, 11.51], [-12.14, -4.59, 11.56], [-12.14, -6.79, 11.7], [-13.88, -8.8, 12.23], [-3.47, -1.67, 12.75], [-12.14, -4.34, 13.22], [-13.88, -6.68, 13.79], [-12.14, -8.73, 14.29], [-3.47, -1.37, 14.4], [-3.47, -4.78, 14.47], [-13.88, -8.18, 14.53], [-1.73, -0.83, 14.64], [-3.47, -2.88, 15.14], [-12.14, -5.22, 15.71], [-13.88, -7.89, 16.19], [-3.47, -0.74, 16.76], [-1.73, -2.79, 17.26], [-12.14, -4.92, 17.36], [-12.14, -8.32, 17.43], [-3.47, -2.25, 17.5], [-3.47, -4.38, 17.6], [-12.14, -6.42, 18.1], [-13.88, -8.76, 18.67], [-3.47, -1.95, 19.15], [-12.14, -4.29, 19.72], [-13.88, -6.34, 20.22], [-13.88, -8.47, 20.32], [-1.73, -2.39, 20.39], [-12.14, -5.79, 20.46], [-12.14, -7.92, 20.56], [-1.73, -0.49, 21.06], [-3.47, -2.83, 21.63], [-12.17, -5.5, 22.14], [-13.9, -8.02, 22.78], [-3.45, -0.2, 22.98], [-3.48, -3.02, 23.29], [-3.47, -6.14, 23.24], [-8.69, -0.05, 23.49], [-1.98, -2.15, 23.75], [-3.48, -4.51, 24.35], [-12.02, -6.65, 24.61], [-13.9, -9.29, 25.3], [-3.42, -2.52, 26.16], [-11.85, -4.53, 26.69], [-11.99, -6.42, 26.23], [-0.29, -0.1, 25.64], [-3.46, -4.46, 26.26], [-3.49, -6.34, 26.88], [-11.95, -8.24, 27.06], [-3.79, -3.99, 28.28], [-1.23, -0.33, 41.25], [-9.03, -8.25, 41.24], [-6.43, -6.68, 41.25], [-9.02, -5.09, 39.45], [-7.31, -8.25, 38.79], [-10.82, -8.25, 38.24], [-8.18, -6.66, 36.3], [-10.79, -5.08, 36.31], [-2.98, -0.35, 36.3], [-10.75, -8.25, 34.43], [-9.05, -5.08, 33.8], [-7.36, -8.26, 33.21], [-10.03, -3.58, 31.36], [-7.28, -5.22, 31.39], [-9.87, -6.79, 31.21], [-7.17, -8.22, 28.81], [-5.55, -4.82, 28.67], [-8.92, -4.99, 27.99], [-11.64, -6.66, 41.25], [-3.83, -5.09, 41.24], [-11.63, -3.52, 41.25], [-3.81, -1.93, 39.45], [-12.51, -5.09, 38.79], [-5.62, -5.08, 38.24], [-2.98, -3.5, 36.3], [-5.58, -1.92, 36.31], [-13.39, -6.67, 36.3], [-5.55, -5.08, 34.43], [-3.85, -1.92, 33.8], [-12.61, -5.1, 33.25], [-4.77, -0.33, 31.32], [-2.19, -1.81, 31.27], [-4.71, -3.5, 31.49], [-12.45, -4.84, 29.32], [-10.77, -1.89, 28.69], [-4.5, -1.8, 27.93], [-6.44, -3.5, 41.25], [-9.03, -1.93, 41.24], [-6.43, -0.36, 41.25], [-14.22, -8.25, 39.45], [-7.31, -1.93, 38.79], [-10.82, -1.92, 38.24], [-8.18, -0.34, 36.3], [-5.58, -8.25, 36.31], [-8.18, -3.51, 36.3], [-10.75, -1.92, 34.43], [-14.25, -8.24, 33.8], [-7.41, -1.93, 33.11], [-4.69, -6.65, 31.18], [-12.49, -8.21, 31.3], [-9.99, -0.3, 31.26], [-7.41, -2.12, 30.03], [-10.46, -7.99, 28.3], [-13.89, -8.46, 28.09]], "relaxed_positions_A": [[-8.67, -4.19, 6.75], [-8.67, -8.97, 7.98], [-8.67, -1.51, 8.22], [-8.67, -3.77, 8.26], [-8.67, -7.23, 8.95], [-10.41, -1.02, 8.62], [-10.41, -3.13, 8.54], [-8.67, -5.27, 9.13], [-10.41, -7.59, 9.86], [-10.41, -0.79, 10.28], [-8.67, -3.1, 10.88], [-10.41, -5.17, 11.35], [-10.41, -7.28, 11.54], [-8.67, -1.21, 11.51], [-8.67, -4.59, 11.56], [-8.67, -6.79, 11.7], [-10.41, -8.8, 12.23], [-10.41, -1.67, 12.75], [-8.67, -4.34, 13.22], [-10.41, -6.68, 13.79], [-8.67, -8.73, 14.29], [-10.41, -1.37, 14.4], [-10.41, -4.78, 14.47], [-10.41, -8.18, 14.53], [-8.67, -0.83, 14.64], [-10.41, -2.88, 15.14], [-8.67, -5.22, 15.71], [-10.41, -7.89, 16.19], [-10.41, -0.74, 16.76], [-8.67, -2.79, 17.26], [-8.67, -4.92, 17.36], [-8.67, -8.32, 17.43], [-10.41, -2.25, 17.5], [-10.41, -4.38, 17.6], [-8.67, -6.42, 18.1], [-10.41, -8.76, 18.67], [-10.41, -1.95, 19.15], [-8.67, -4.29, 19.72], [-10.41, -6.34, 20.22], [-10.41, -8.47, 20.32], [-8.67, -2.39, 20.39], [-8.67, -5.79, 20.46], [-8.67, -7.92, 20.56], [-8.67, -0.49, 21.06], [-10.41, -2.83, 21.63], [-8.66, -5.44, 22.11], [-10.46, -7.8, 22.56], [-10.55, -0.53, 23.58], [-10.5, -2.47, 23.25], [-10.38, -5.91, 23.28], [-10.34, -9.38, 23.04], [-8.68, -2.13, 23.58], [-10.43, -4.07, 24.22], [-8.66, -6.55, 24.47], [-10.04, -8.97, 25.03], [-10.67, -1.87, 26.62], [-8.63, -3.72, 26.24], [-8.77, -7.65, 25.72], [-11.93, -9.44, 25.54], [-10.41, -3.48, 25.92], [-10.1, -6.61, 26.76], [-8.98, -9.09, 27.61], [-10.07, -3.54, 29.35], [-5.2, -4.19, 6.75], [-5.2, -8.97, 7.98], [-5.2, -1.51, 8.22], [-5.2, -3.77, 8.26], [-5.2, -7.23, 8.95], [-6.94, -1.02, 8.62], [-6.94, -3.13, 8.54], [-5.2, -5.27, 9.13], [-6.94, -7.59, 9.86], [-6.94, -0.79, 10.28], [-5.2, -3.1, 10.88], [-6.94, -5.17, 11.35], [-6.94, -7.28, 11.54], [-5.2, -1.21, 11.51], [-5.2, -4.59, 11.56], [-5.2, -6.79, 11.7], [-6.94, -8.8, 12.23], [-6.94, -1.67, 12.75], [-5.2, -4.34, 13.22], [-6.94, -6.68, 13.79], [-5.2, -8.73, 14.29], [-6.94, -1.37, 14.4], [-6.94, -4.78, 14.47], [-6.94, -8.18, 14.53], [-5.2, -0.83, 14.64], [-6.94, -2.88, 15.14], [-5.2, -5.22, 15.71], [-6.94, -7.89, 16.19], [-6.94, -0.74, 16.76], [-5.2, -2.79, 17.26], [-5.2, -4.92, 17.36], [-5.2, -8.32, 17.43], [-6.94, -2.25, 17.5], [-6.94, -4.38, 17.6], [-5.2, -6.42, 18.1], [-6.94, -8.76, 18.67], [-6.94, -1.95, 19.15], [-5.2, -4.29, 19.72], [-6.94, -6.34, 20.22], [-6.94, -8.47, 20.32], [-5.2, -2.39, 20.39], [-5.2, -5.79, 20.46], [-5.2, -7.92, 20.56], [-5.2, -0.49, 21.06], [-6.94, -2.83, 21.63], [-5.18, -5.49, 22.13], [-6.89, -7.71, 22.55], [-6.85, -0.51, 23.53], [-6.87, -2.46, 23.26], [-6.96, -5.82, 23.34], [-6.98, -9.24, 23.13], [-4.96, -2.09, 23.72], [-6.82, -3.92, 24.31], [-5.45, -6.72, 24.61], [-7.28, -8.99, 25.09], [-6.34, -1.8, 26.25], [-5.48, -4.74, 26.51], [-5.57, -6.61, 26.25], [-3.45, -0.96, 25.05], [-6.83, -3.46, 26.16], [-7.38, -6.79, 26.84], [-5.44, -8.32, 27.2], [-6.85, -3.49, 28.22], [-12.14, -4.19, 6.75], [-12.14, -8.97, 7.98], [-1.73, -1.51, 8.22], [-12.14, -3.77, 8.26], [-12.14, -7.23, 8.95], [-3.47, -1.02, 8.62], [-3.47, -3.13, 8.54], [-12.14, -5.27, 9.13], [-13.87, -7.59, 9.86], [-3.47, -0.79, 10.28], [-1.74, -3.1, 10.88], [-3.47, -5.17, 11.35], [-13.88, -7.28, 11.54], [-1.73, -1.21, 11.51], [-12.14, -4.59, 11.56], [-12.14, -6.79, 11.7], [-13.88, -8.8, 12.23], [-3.47, -1.67, 12.75], [-12.14, -4.34, 13.22], [-13.88, -6.68, 13.79], [-12.14, -8.73, 14.29], [-3.47, -1.37, 14.4], [-3.47, -4.78, 14.47], [-13.88, -8.18, 14.53], [-1.73, -0.83, 14.64], [-3.47, -2.88, 15.14], [-12.14, -5.22, 15.71], [-13.88, -7.89, 16.19], [-3.47, -0.74, 16.76], [-1.73, -2.79, 17.26], [-12.14, -4.92, 17.36], [-12.14, -8.32, 17.43], [-3.47, -2.25, 17.5], [-3.47, -4.38, 17.6], [-12.14, -6.42, 18.1], [-13.88, -8.76, 18.67], [-3.47, -1.95, 19.15], [-12.14, -4.29, 19.72], [-13.88, -6.34, 20.22], [-13.88, -8.47, 20.32], [-1.73, -2.39, 20.39], [-12.14, -5.79, 20.46], [-12.14, -7.92, 20.56], [-1.73, -0.49, 21.06], [-3.47, -2.83, 21.63], [-12.17, -5.5, 22.13], [-13.9, -8.04, 22.72], [-3.41, -0.28, 23.03], [-3.48, -3.04, 23.3], [-3.49, -6.17, 23.28], [-8.7, -0.08, 23.42], [-1.96, -2.29, 23.8], [-3.56, -4.52, 24.36], [-12.01, -6.62, 24.58], [-13.9, -9.29, 25.21], [-3.43, -2.54, 26.16], [-11.83, -4.51, 26.74], [-12.04, -6.39, 26.21], [-0.23, -0.11, 25.66], [-3.36, -4.43, 26.29], [-3.54, -6.33, 26.73], [-12.02, -8.17, 27.05], [-3.71, -4.05, 28.25], [-1.27, -0.3, 41.26], [-9.07, -8.21, 41.25], [-6.47, -6.65, 41.26], [-9.06, -5.06, 39.46], [-7.35, -8.22, 38.8], [-10.86, -8.21, 38.26], [-8.22, -6.63, 36.32], [-10.83, -5.05, 36.32], [-3.02, -0.31, 36.32], [-10.79, -8.21, 34.44], [-9.09, -5.05, 33.81], [-7.4, -8.23, 33.25], [-10.01, -3.5, 31.4], [-7.27, -5.24, 31.43], [-9.87, -6.76, 31.22], [-7.17, -8.34, 28.82], [-5.44, -4.86, 28.71], [-8.8, -5.11, 28.09], [-11.68, -6.62, 41.26], [-3.87, -5.05, 41.25], [-11.67, -3.49, 41.26], [-3.85, -1.89, 39.46], [-12.55, -5.05, 38.8], [-5.66, -5.05, 38.26], [-3.02, -3.47, 36.32], [-5.62, -1.89, 36.32], [-13.43, -6.63, 36.32], [-5.59, -5.05, 34.44], [-3.89, -1.89, 33.81], [-12.6, -5.04, 33.23], [-4.84, -0.32, 31.31], [-2.21, -1.72, 31.21], [-4.75, -3.44, 31.48], [-12.31, -4.66, 29.42], [-10.69, -1.81, 28.62], [-4.51, -1.82, 28.0], [-6.48, -3.46, 41.26], [-9.07, -1.89, 41.25], [-6.47, -0.33, 41.26], [-14.26, -8.22, 39.46], [-7.35, -1.89, 38.8], [-10.86, -1.89, 38.26], [-8.22, -0.31, 36.32], [-5.62, -8.21, 36.32], [-8.22, -3.47, 36.32], [-10.79, -1.89, 34.44], [-14.29, -8.21, 33.81], [-7.41, -1.88, 33.29], [-4.68, -6.6, 31.23], [-12.48, -8.14, 31.35], [-10.02, -0.21, 31.31], [-7.56, -2.12, 29.91], [-10.5, -8.0, 28.28], [-13.88, -8.24, 28.29]], "largest_force_eV_per_A": 0.075}, "notes_on_the_results": {"warnings": ["The Fermi level has reached r²SCAN's own conduction band, whose carriers hold it back, so the barriers are less sure. The edges are read just behind the relaxed atoms.", "The joined cell has rearranged, moving an atom of O in MgV₂O₆ by 1.7 Å, and another search could end elsewhere.", "The crystals have begun to react or mix, and the values include that. These atoms have lost at least half of their shortest bonds to their own crystal, and are bonded to the other: 2 O of MgV₂O₆ (from V to Mg)."]}, "run_times": ["structure search with the learned potential PET-MAD and D3 (243 atoms): 1,034 s on 16 vCPUs (AMD EPYC).", "r²SCAN+rVV10 potentials and edges of a bulk crystal in our DFT code (9 atoms): 6 s on 16 vCPUs (AMD EPYC).", "HSE06 band edges of a bulk crystal in our DFT code (9 atoms): 11 s on 16 vCPUs (Intel Xeon).", "r²SCAN+rVV10 relaxation of a slab in our DFT code, 3 runs (54 to 243 atoms): 70 to 1,200 s each on 16 vCPUs (AMD EPYC, Intel Xeon).", "r²SCAN+rVV10 single point of a slab in our DFT code (243 atoms): 887 s on 60 vCPUs (Intel Xeon).", "r²SCAN+rVV10 single point of a slab in our DFT code, 2 runs (54 to 189 atoms): 47 to 274 s each on 16 vCPUs (AMD EPYC, Intel Xeon)."]}